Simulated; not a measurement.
{"material": "P6₃mc AlN(11-20) on I222 Ag₂BaSnSe₄(001)", "family": "junctions of semiconductors and insulators", "design": {"substrate": "Ag2BaSnSe4", "film": "AlN", "fit": 1}, "method": "One abrupt interface between two stoichiometric slabs in vacuum, at 0 K, with the film strained to the substrate. Indices are on the axes of each space group's standard setting. Each crystal was relaxed beforehand in r²SCAN+rVV10 in VASP. The learned potential PET-MAD ranked its faces and endings, and with D3 chose the arrangement, and but for magnetic metals and some other magnets set the film's thinning and inner displacements and each slab's far face, which DFT holds as they are. r²SCAN+rVV10 in our DFT code (PAW, 480 eV, dipole correction) relaxed up to 6 Å on each side of the interface, and the same atoms of each slab alone, for up to three pairs of endings. The values are those of the pair with the highest work of separation less the cost of its two cuts, which is the potential's less what the bare slabs gain in DFT. Band edges are those of the unstrained bulk crystals in HSE06, plus any spin–orbit shift from r²SCAN in VASP, lined up by the atoms' potentials in each slab's middle, and followed to the interface along any field there.", "check_against_measurements": {"summary": "The valence offsets were compared with published measurements on 103 pairs, whatever face was measured, and the conduction offsets on 40, many of them derived from measured gaps. They were 0.91 and 0.93 eV off (root mean square). Half of the valence offsets were within 0.38 eV, but 19 missed by over 1 eV, and the worst by 3.9 eV. Sorted afterwards, those with a face that is said to be made neutral by a partly filled plane, or with a warning of a field, did no better than predicting no change, and those with a gap of over 6 eV were about 1.2 eV off. The work and the dipole are unchecked. About a fifth of the library was added after this comparison: most of its magnets, ordered alloys and semimetals, every crystal of over 24 atoms, and those with Pr, Nd or a noble gas.", "properties": {"valence offset": {"bar": "missed, with a mean error in a change of 0.92 eV, against a bar of 0.35 and 1.76 for predicting no change", "least_change_taken_as_resolved": "0.95 eV"}, "conduction offset": {"bar": "missed, with a mean error in a change of 0.70 eV, against a bar of 0.35 and 1.42 for predicting no change", "least_change_taken_as_resolved": "0.95 eV"}}}, "warnings": ["Nothing tests how far the two crystals would react in time, or whether this interface could be grown. Other faces, endings or oxygen contents can give very different values."], "substrate": {"formula": "Ag2BaSnSe4", "space_group": "I222", "lattice_lengths_A": [7.139, 7.479, 8.349], "face": "(001)", "cells_in_the_ending": 1, "outer_planes_before_relaxing": "AgSe₂, BaSn at 1.5 Å, AgSe₂ at 3.0 Å", "on_the_relaxed_bare_face": "each element's outermost atom lies at a depth of 0.0 Å for Se, 0.2 Å for Ag, 1.3 Å for Sn and 1.6 Å for Ba", "hse06_gap_eV": 0.87, "r2scan_rvv10_gap_without_spin_orbit_coupling_eV": 0.39, "spin_orbit_coupling_included": true, "bare_ionisation_energy_eV": 4.87, "bare_electron_affinity_eV": 4.0}, "film": {"formula": "AlN", "space_group": "P6_3mc", "lattice_lengths_A": [3.102, 3.102, 4.972], "face": "(11-20)", "cells_in_the_ending": 1, "outer_planes_before_relaxing": "Al₂N₂, Al₂N₂ at 1.6 Å", "on_the_relaxed_bare_face": "each element's outermost atom lies at a depth of 0.0 Å for N and 0.2 Å for Al", "note": "The lattice lengths are the unstrained crystal's, and the bare levels the strained film's.", "hse06_gap_eV": 5.64, "r2scan_rvv10_gap_without_spin_orbit_coupling_eV": 4.88, "spin_orbit_coupling_included": false, "bare_ionisation_energy_eV": 6.86, "bare_electron_affinity_eV": 1.21}, "fit": "2 cells of AlN(11-20) on 1 of Ag₂BaSnSe₄(001), with [1-10-1] along [100], in 53.4 Å² and 144 atoms; the film is strained by +4.6% and −4.4% in the plane and +0.5% along its normal", "values": {"valence_offset_eV": -1.89, "conduction_offset_eV": 2.88, "work_of_separation_J_per_m2": 0.76, "shortest_distance_across_A": 2.29, "interface_dipole_eV": 0.09, "alignment": "straddling (type I), with the lower conduction edge in Ag₂BaSnSe₄ and the higher valence edge in Ag₂BaSnSe₄"}, "standard_errors": {}, "definitions": {"valence_offset_eV": "The film's valence edge less the substrate's.", "conduction_offset_eV": "The film's conduction edge less the substrate's.", "work_of_separation_J_per_m2": "The energy to part the interface into two relaxed slabs, with the film still strained.", "shortest_distance_across_A": "The shortest distance between an atom of the substrate and one of the film.", "interface_dipole_eV": "How far joining raises the film's levels against the substrate's, from where a common vacuum level puts them."}, "search": ["the learned potential PET-MAD, with D3's dispersion, relaxed 32 placings, and has a work of separation of 0.78 J/m² for this one", "Ag₂BaSnSe₄ ends, before relaxing and in one cell of its face, in AgSe₂, BaSn at 1.5 Å, AgSe₂ at 3.0 Å", "AlN ends, before relaxing and in one cell of its face, in Al₂N₂, Al₂N₂ at 1.6 Å"], "other_endings": [], "bonding": "shortest distance across 2.29 Å (N–Ag, the film's atom first); contacts within 1.17 times their covalent radii and 0.7 Å of both atoms' shortest: N–Ag 1.9 per nm² at 2.29 Å, Al–Se 3.7 per nm² at 2.48–2.61 Å", "structure": {"cell_A": [[7.139, 0.0, 0.0], [0.0, 7.479, 0.0], [0.0, 0.0, 56.0]], "symbols": "Ag Se Se Ba Sn Se Se Ag Ag Se Se Ba Sn Se Se Ag Ag Se Se Ba Sn Se Se Ag Ag Se Se Ba Sn Se Se Ag Ag Se Se Ba Sn Se Se Ag Ag Se Se Ba Sn Se Se Ag Al Al N N Al Al N N Al Al N N Al Al N N Al Al N N Al Al N N Al Al N N Al Al N N Al Al N N Al Al N N Al Al N N Al Al N N Al Al N N Al Al N N Al Al N N Al Al N N Al Al N N Al Al N N Al Al N N Al Al N N Al Al N N Al Al N N Al Al N N Al Al N N", "substrate_atoms": 48, "positions_from_the_learned_potential_A": [[7.13, 0.02, 6.74], [5.14, 1.5, 6.59], [1.98, 6.0, 6.59], [7.14, 3.74, 8.2], [3.56, 0.01, 7.92], [4.99, 6.0, 9.46], [2.14, 1.49, 9.47], [0.0, 0.0, 9.67], [3.57, 3.75, 10.7], [1.46, 5.24, 10.8], [5.68, 2.24, 10.8], [3.57, 0.0, 12.23], [0.0, 3.74, 12.23], [1.46, 2.26, 13.68], [5.67, 5.22, 13.68], [3.57, 3.74, 13.72], [0.0, 0.0, 14.91], [5.03, 1.48, 14.95], [2.1, 6.0, 14.95], [0.0, 3.74, 16.41], [3.57, 0.0, 16.41], [5.03, 6.0, 17.86], [2.1, 1.48, 17.86], [0.0, 0.0, 17.9], [3.57, 3.74, 19.09], [1.46, 5.22, 19.13], [5.67, 2.26, 19.13], [3.57, 0.0, 20.58], [0.0, 3.74, 20.58], [1.46, 2.26, 22.03], [5.67, 5.22, 22.03], [3.57, 3.74, 22.07], [0.0, 0.0, 23.26], [5.03, 1.48, 23.3], [2.1, 6.0, 23.3], [0.0, 3.74, 24.76], [3.57, 0.0, 24.76], [5.02, 5.97, 26.18], [2.09, 1.47, 26.2], [7.14, 7.44, 26.31], [3.54, 3.74, 27.39], [1.4, 5.19, 27.65], [5.67, 2.26, 27.48], [3.6, 7.47, 28.83], [7.08, 3.65, 29.08], [1.43, 1.85, 30.12], [5.37, 5.23, 30.13], [3.38, 3.66, 30.29], [3.08, 0.97, 49.25], [0.3, 0.12, 49.24], [4.41, 2.16, 49.41], [1.39, 1.53, 49.41], [4.88, 6.38, 47.92], [5.49, 2.02, 47.92], [6.21, 0.29, 47.88], [6.78, 3.45, 47.89], [3.11, 0.78, 46.31], [0.13, 0.16, 46.31], [4.45, 2.17, 46.32], [1.43, 1.58, 46.32], [4.9, 6.39, 44.76], [5.49, 2.03, 44.76], [6.23, 0.3, 44.76], [6.79, 3.45, 44.77], [3.12, 0.78, 43.21], [0.13, 0.16, 43.21], [4.44, 2.17, 43.21], [1.44, 1.58, 43.21], [4.9, 6.39, 41.65], [5.49, 2.03, 41.65], [6.23, 0.3, 41.65], [6.79, 3.45, 41.65], [3.12, 0.78, 40.09], [0.13, 0.16, 40.09], [4.44, 2.17, 40.09], [1.44, 1.58, 40.09], [4.9, 6.39, 38.54], [5.49, 2.03, 38.54], [6.23, 0.3, 38.54], [6.79, 3.45, 38.54], [3.12, 0.77, 36.97], [0.13, 0.17, 36.99], [4.44, 2.17, 36.99], [1.44, 1.58, 36.98], [4.9, 6.39, 35.43], [5.48, 2.03, 35.45], [6.24, 0.31, 35.43], [6.79, 3.45, 35.43], [3.12, 0.75, 33.79], [0.13, 0.16, 33.84], [4.41, 2.17, 33.88], [1.46, 1.56, 33.85], [4.95, 6.48, 32.37], [5.67, 2.0, 32.56], [6.19, 0.31, 32.36], [6.75, 3.4, 32.39], [6.65, 4.71, 49.25], [3.87, 3.86, 49.24], [0.84, 5.89, 49.41], [4.96, 5.27, 49.41], [1.31, 2.64, 47.92], [1.92, 5.76, 47.92], [2.64, 4.03, 47.88], [3.22, 7.19, 47.89], [6.68, 4.52, 46.31], [3.7, 3.9, 46.31], [0.88, 5.91, 46.32], [5.0, 5.32, 46.32], [1.33, 2.65, 44.76], [1.92, 5.77, 44.76], [2.66, 4.04, 44.76], [3.22, 7.19, 44.77], [6.69, 4.52, 43.21], [3.7, 3.9, 43.21], [0.88, 5.91, 43.21], [5.01, 5.32, 43.21], [1.33, 2.65, 41.65], [1.92, 5.77, 41.65], [2.66, 4.04, 41.65], [3.22, 7.19, 41.65], [6.69, 4.52, 40.09], [3.7, 3.9, 40.09], [0.88, 5.91, 40.09], [5.01, 5.32, 40.09], [1.33, 2.65, 38.54], [1.92, 5.77, 38.54], [2.66, 4.04, 38.54], [3.22, 7.19, 38.54], [6.69, 4.52, 36.98], [3.7, 3.9, 36.99], [0.87, 5.92, 36.99], [5.01, 5.32, 36.98], [1.33, 2.64, 35.43], [1.92, 5.77, 35.45], [2.66, 4.04, 35.43], [3.22, 7.19, 35.4], [6.67, 4.51, 33.85], [3.71, 3.9, 33.87], [0.86, 5.92, 33.88], [5.0, 5.32, 33.86], [1.29, 2.75, 32.42], [2.09, 5.77, 32.55], [2.58, 4.05, 32.4], [3.23, 7.13, 32.23]], "relaxed_positions_A": [[7.13, 0.02, 6.74], [5.14, 1.5, 6.59], [1.98, 6.0, 6.59], [7.14, 3.74, 8.2], [3.56, 0.01, 7.92], [4.99, 6.0, 9.46], [2.14, 1.49, 9.47], [0.0, 0.0, 9.67], [3.57, 3.75, 10.7], [1.46, 5.24, 10.8], [5.68, 2.24, 10.8], [3.57, 0.0, 12.23], [0.0, 3.74, 12.23], [1.46, 2.26, 13.68], [5.67, 5.22, 13.68], [3.57, 3.74, 13.72], [0.0, 0.0, 14.91], [5.03, 1.48, 14.95], [2.1, 6.0, 14.95], [0.0, 3.74, 16.41], [3.57, 0.0, 16.41], [5.03, 6.0, 17.86], [2.1, 1.48, 17.86], [0.0, 0.0, 17.9], [3.57, 3.74, 19.09], [1.46, 5.22, 19.13], [5.67, 2.26, 19.13], [3.57, 0.0, 20.58], [0.0, 3.74, 20.58], [1.46, 2.26, 22.03], [5.67, 5.22, 22.03], [3.57, 3.74, 22.07], [0.0, 0.0, 23.26], [5.03, 1.48, 23.3], [2.1, 6.0, 23.3], [0.0, 3.74, 24.76], [3.57, 0.0, 24.76], [5.02, 5.97, 26.17], [2.09, 1.47, 26.19], [7.14, 7.44, 26.31], [3.54, 3.75, 27.38], [1.42, 5.21, 27.68], [5.68, 2.27, 27.47], [3.63, 7.5, 28.83], [7.09, 3.66, 29.09], [1.41, 1.82, 30.11], [5.34, 5.22, 30.11], [3.36, 3.64, 30.26], [3.08, 0.97, 49.26], [0.3, 0.12, 49.26], [4.41, 2.16, 49.42], [1.39, 1.53, 49.42], [4.88, 6.38, 47.94], [5.49, 2.02, 47.93], [6.21, 0.29, 47.89], [6.78, 3.45, 47.9], [3.11, 0.78, 46.32], [0.13, 0.16, 46.32], [4.45, 2.17, 46.34], [1.43, 1.59, 46.34], [4.9, 6.39, 44.78], [5.49, 2.03, 44.78], [6.23, 0.3, 44.78], [6.79, 3.45, 44.78], [3.12, 0.78, 43.23], [0.13, 0.16, 43.22], [4.44, 2.18, 43.22], [1.44, 1.58, 43.23], [4.9, 6.39, 41.67], [5.48, 2.03, 41.67], [6.23, 0.31, 41.67], [6.79, 3.45, 41.67], [3.12, 0.78, 40.11], [0.13, 0.16, 40.11], [4.44, 2.18, 40.11], [1.44, 1.58, 40.11], [4.9, 6.39, 38.55], [5.48, 2.03, 38.55], [6.23, 0.31, 38.55], [6.79, 3.45, 38.55], [3.11, 0.77, 36.98], [0.13, 0.17, 36.99], [4.44, 2.17, 36.99], [1.44, 1.58, 36.99], [4.9, 6.39, 35.42], [5.48, 2.03, 35.45], [6.24, 0.31, 35.43], [6.79, 3.45, 35.43], [3.12, 0.75, 33.78], [0.13, 0.16, 33.84], [4.41, 2.17, 33.88], [1.45, 1.56, 33.85], [4.95, 6.47, 32.36], [5.66, 2.0, 32.55], [6.19, 0.31, 32.35], [6.75, 3.4, 32.38], [6.65, 4.71, 49.26], [3.87, 3.86, 49.26], [0.84, 5.9, 49.42], [4.96, 5.27, 49.42], [1.31, 2.64, 47.94], [1.92, 5.76, 47.93], [2.64, 4.03, 47.89], [3.22, 7.19, 47.9], [6.68, 4.52, 46.32], [3.7, 3.9, 46.32], [0.88, 5.91, 46.34], [5.0, 5.32, 46.34], [1.33, 2.65, 44.78], [1.92, 5.77, 44.78], [2.66, 4.04, 44.78], [3.22, 7.19, 44.78], [6.69, 4.52, 43.23], [3.7, 3.9, 43.22], [0.88, 5.91, 43.22], [5.01, 5.32, 43.23], [1.33, 2.65, 41.67], [1.92, 5.77, 41.67], [2.66, 4.04, 41.67], [3.22, 7.19, 41.67], [6.69, 4.52, 40.11], [3.7, 3.9, 40.11], [0.88, 5.91, 40.11], [5.01, 5.32, 40.11], [1.33, 2.65, 38.55], [1.92, 5.77, 38.55], [2.66, 4.04, 38.55], [3.22, 7.19, 38.55], [6.68, 4.52, 36.99], [3.7, 3.91, 36.99], [0.87, 5.91, 37.0], [5.01, 5.33, 36.98], [1.34, 2.64, 35.42], [1.92, 5.77, 35.45], [2.66, 4.04, 35.43], [3.22, 7.19, 35.4], [6.67, 4.51, 33.84], [3.71, 3.9, 33.86], [0.86, 5.92, 33.88], [5.0, 5.32, 33.85], [1.29, 2.75, 32.4], [2.08, 5.77, 32.53], [2.59, 4.05, 32.38], [3.23, 7.13, 32.22]], "largest_force_eV_per_A": 0.036}, "run_times": ["structure search with the learned potential PET-MAD and D3 (144 atoms): 319 s on 16 vCPUs (AMD EPYC).", "r²SCAN+rVV10 potentials and edges of a bulk crystal in our DFT code, 2 runs (4 to 8 atoms): 4 to 8 s each on 16 vCPUs (AMD EPYC).", "HSE06 band edges of a bulk crystal in our DFT code, 2 runs (4 to 8 atoms): 8 to 16 s each on 16 vCPUs (AMD EPYC, Intel Xeon).", "r²SCAN+rVV10 relaxation of a slab in our DFT code, 3 runs (48 to 144 atoms): 39 to 181 s each on 16 vCPUs (AMD EPYC, Intel Xeon).", "r²SCAN+rVV10 single point of a slab in our DFT code, 3 runs (48 to 144 atoms): 38 to 243 s each on 16 vCPUs (AMD EPYC, Intel Xeon)."]}